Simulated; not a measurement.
{"material": "Pm-3n W(111) on R3m Sb₂TeSe₂(0001)", "family": "metals on semiconductors and insulators", "design": {"substrate": "Sb2TeSe2", "film": "W Pm-3n", "fit": 1}, "method": "One abrupt interface between two stoichiometric slabs in vacuum, at 0 K, with the film strained to the substrate. Indices are on the axes of each space group's standard setting. Each crystal was relaxed beforehand in r²SCAN+rVV10 in VASP. The learned potential PET-MAD ranked its faces and endings, and with D3 chose the arrangement, and but for magnetic metals and some other magnets set the film's thinning and inner displacements and each slab's far face, which DFT holds as they are. r²SCAN+rVV10 in our DFT code (PAW, 480 eV, dipole correction) relaxed up to 6 Å on each side of the interface, and the same atoms of each slab alone, for up to three pairs of endings. The values are those of the pair whose joined cell has the lowest energy in that DFT, once their unlike far faces are allowed for. The joined cells have the same atoms, and what one far face costs more than another is taken from single points of the same method, on slabs as wide as one repeat of the ending, which have those far faces, as the potential relaxed them, under the same top. Band edges are those of the unstrained bulk crystals in HSE06, plus any spin–orbit shift, lined up by the atoms' potentials in each slab's middle, and followed to the interface along any field there. The spin–orbit shifts of Sb₂TeSe₂ are HSE06's own, on that build. They're how far the whole zone's edges move, against the mean potential, when the coupling is turned on. A bare slab's levels follow its field only until a band edge reaches the Fermi level, but the dipole follows it all the way, as the joined cell's levels do.", "check_against_measurements": {"summary": "The barriers were compared with published measurements on 249 pairs, whatever face was measured and with a pair's two barriers related by its measured gap, and were 0.45 eV off for electrons and 0.53 for holes (root mean square), with the largest misses on wide gaps. Their differences between two substrates under one metal beat predicting none, though for electrons only narrowly without the gaps of over 5 eV, but those between two metals on one substrate didn't: they were 0.44 eV off against 0.38, though 70% of those measured at 0.2 eV or more had the right sign. The works were compared with those of 62 pairs, mostly from liquid drops on ceramics or glass and then raised by 28% (the median by which the solid metals' calculated surface energies exceed their liquids' measured surface tensions), and were 0.76 J/m² too high on average, most of all on nitrides, SiC and diamond, and their differences were worse than predicting none (1.04 against 0.54 J/m²). The dipole is unchecked. Where two metals' barriers were calculated to differ by 0.65 eV or more, the measured difference was typically a third of that, so a ranking of metals is the calculation's, and may not hold in real contacts. The 25 electron barriers that were calculated at 0.6 eV or less, with 1.5 eV or more for holes, were 0.5 eV too low on average. About a fifth of the library was added after this comparison: most of its magnets, ordered alloys and semimetals, every crystal of over 24 atoms, and those with Pr, Nd or a noble gas. Eleven electron barriers with those metals, seven of them Cr's, were then 0.77 eV off, or 0.43 without Cr on BN, which was 2.2 eV too low. Three more were stopped unfinished.", "properties": {"electron barrier": {"bar": "missed, with an error in a change of substrate of 0.63 eV, against a bar of 0.40 and 1.31 for predicting no change", "least_change_taken_as_resolved": "0.65 eV"}, "hole barrier": {"bar": "missed, with an error in a change of substrate of 0.80 eV, against a bar of 0.40 and 1.71 for predicting no change", "least_change_taken_as_resolved": "0.8 eV"}}, "failed": {"a barrier's change between two metals on one substrate": "an error of 0.44 eV, against a bar of 0.40 and 0.38 for predicting no change", "work of separation": "an error in a change of 1.04 J/m², against a bar of 0.45 and 0.54 for predicting no change"}}, "known_limit": "Against measurements of liquid metals on crystals with a gap, this method's works of separation did worse than predicting no change. They are those of ideal, clean faces, and can be many times the measured ones, above all on diamond, SiC and nitrides. Our DFT code often warns that a k-mesh, which is shifted off Γ, lacks the crystal's symmetry. For 107 bulk crystals with that warning, the HSE06 gaps were within 0.1 eV of VASP's. Its effect on the slabs is untested.", "warnings": ["Nothing tests how far the two crystals would react in time, or whether this interface could be grown. Other faces, endings or oxygen contents can give very different values."], "caution": "Some of these results are doubtful; see the notes after them.", "substrate": {"formula": "Sb2TeSe2", "space_group": "R3m", "lattice_lengths_A": [4.113, 4.113, 29.757], "face": "(0001)", "cells_in_the_ending": 1, "outer_planes_before_relaxing": "Te, Sb at 1.8 Å", "on_the_relaxed_bare_face": "each element's outermost atom lies at a depth of 0.0 Å for Te, 1.8 Å for Sb and 3.6 Å for Se", "hse06_gap_eV": 0.33, "r2scan_rvv10_gap_without_spin_orbit_coupling_eV": 0.57, "spin_orbit_coupling_included": true, "bare_ionisation_energy_eV": null, "bare_electron_affinity_eV": null}, "film": {"formula": "W", "space_group": "Pm-3n", "lattice_lengths_A": [5.037, 5.037, 5.037], "face": "(111)", "cells_in_the_ending": 1, "outer_planes_before_relaxing": "W₃, W at 0.7 Å, W₃ at 1.5 Å, W at 2.2 Å", "note": "The lattice lengths are the unstrained crystal's, and the bare levels the strained film's.", "bare_work_function_eV": 4.49}, "fit": "1 cell of W(111) on 3 of Sb₂TeSe₂(0001), with [10-1] along [10-10], in 44.0 Å² and 77 atoms; the film is strained by +0.0% and +0.0% in the plane and +0.1% along its normal", "values": {"electron_barrier_eV": 0.08, "hole_barrier_eV": 0.25, "work_of_separation_J_per_m2": 2.92, "shortest_distance_across_A": 2.76, "interface_dipole_eV": -0.21}, "standard_errors": {"electron_barrier_eV": 0.05, "hole_barrier_eV": 0.05, "interface_dipole_eV": 0.05}, "definitions": {"electron_barrier_eV": "The substrate's conduction edge less the Fermi level.", "hole_barrier_eV": "The Fermi level less the substrate's valence edge.", "work_of_separation_J_per_m2": "The energy to part the interface into two relaxed slabs, with the film still strained.", "shortest_distance_across_A": "The shortest distance between an atom of the substrate and one of the film.", "interface_dipole_eV": "How far joining raises the film's levels against the substrate's, from where a common vacuum level puts them.", "standard_errors": "Rough allowances for tied endings, a field in a slab, charge in r²SCAN's bands or a semimetal's gap on the k-mesh. They aren't statistical, and leave out the method's own error."}, "search": ["the learned potential PET-MAD, with D3's dispersion, relaxed 32 placings of 2 pairs of endings, and has a work of separation of 3.16 J/m² for this one", "Sb₂TeSe₂ ends, before relaxing and in one cell of its face, in Te, Sb at 1.8 Å", "W ends, before relaxing and in one cell of its face, in W₃, W at 0.7 Å, W₃ at 1.5 Å, W at 2.2 Å"], "other_endings": ["in the same DFT with W ending in W, W₃ at 0.7 Å, W at 1.5 Å, W₃ at 2.2 Å, which ranks 0.18 J/m² behind: electron barrier 0.11 eV, hole barrier 0.22 eV and work of separation 2.93 J/m², with a bare work function of 4.36 eV for W and W–Te nearest across (its joined cell's furthest atom, of Te, moved 1.78 Å; less sure, for a field in a slab, states deep in a bare slab's gap, a rearranged joined cell and the start of a reaction or of mixing)"], "bonding": "shortest distance across 2.76 Å (W–Te, the film's atom first); contacts within 1.17 times their covalent radii and 0.7 Å of both atoms' shortest: W–Te 34.1 per nm² at 2.76–3.01 Å, W–Sb 6.8 per nm² at 2.93–3.09 Å", "structure": {"cell_A": [[0.0, 7.125, 0.0], [-6.17, -3.562, 0.0], [0.0, 0.0, 53.76]], "symbols": "Se Sb Se Sb Te Se Sb Se Sb Te Se Sb Se Sb Te Se Sb Se Sb Te Se Sb Se Sb Te Se Sb Se Sb Te Se Sb Se Sb Te Se Sb Se Sb Te Se Sb Se Sb Te W W W W W W W W W W W W W W W W W W W W W W W W W W W W W W W W", "substrate_atoms": 45, "positions_from_the_learned_potential_A": [[-4.11, 2.37, 6.91], [-2.05, 3.56, 8.4], [-2.05, 1.19, 10.23], [-4.11, 2.37, 12.08], [-4.11, 0.0, 13.85], [-2.06, 1.19, 16.84], [-4.11, 2.37, 18.35], [-4.11, 0.0, 20.15], [-2.06, 1.19, 22.0], [-4.11, 2.37, 23.77], [-4.11, 0.0, 26.76], [-2.06, 1.19, 28.26], [-4.05, 2.39, 29.97], [-4.84, 1.42, 32.24], [-2.59, -0.76, 34.94], [-6.17, -1.19, 6.91], [-4.11, -0.0, 8.4], [-4.11, 4.75, 10.23], [-6.17, -1.19, 12.08], [-6.17, 3.56, 13.85], [-4.11, 4.75, 16.84], [-0.0, 2.37, 18.35], [-6.17, 3.56, 20.15], [-4.11, 4.75, 22.0], [-6.17, -1.19, 23.77], [-6.17, 3.56, 26.76], [-4.11, 4.75, 28.26], [-6.15, -1.19, 30.06], [-2.44, 2.31, 33.83], [-5.12, 3.78, 34.98], [-2.05, 5.94, 6.91], [-6.17, 3.56, 8.4], [-6.16, 1.19, 10.23], [-2.06, 5.94, 12.08], [-2.06, 3.56, 13.85], [-6.17, 1.19, 16.84], [-2.06, 5.94, 18.35], [-2.06, 3.56, 20.15], [-6.17, 1.19, 22.0], [-2.06, 5.94, 23.77], [-2.06, 3.56, 26.76], [-0.0, 4.75, 28.26], [-2.12, -1.12, 30.13], [-4.14, -1.33, 31.78], [-6.1, 0.1, 35.01], [-2.57, 2.22, 46.85], [-3.08, -0.66, 46.27], [-4.79, 4.09, 46.28], [-6.0, -0.34, 46.27], [-0.51, 5.79, 45.69], [-4.06, 1.31, 44.99], [-2.61, 3.97, 44.99], [-1.02, 1.38, 44.99], [-4.62, -1.34, 44.17], [-5.14, 3.08, 43.49], [-0.52, 4.02, 43.49], [-2.02, -0.44, 43.49], [-2.56, 2.22, 42.76], [-6.16, -2.23, 42.06], [-4.62, 0.44, 42.05], [-3.08, 4.89, 42.05], [-0.5, 5.78, 41.3], [-1.03, 3.11, 40.58], [-2.56, 0.44, 40.58], [-4.1, 3.11, 40.58], [-4.62, -1.34, 39.88], [-2.02, 4.9, 39.13], [-0.51, 0.41, 39.13], [-5.15, 1.35, 39.13], [-2.56, 2.22, 38.44], [-3.13, -0.44, 37.73], [-4.58, 4.04, 37.74], [-6.15, -0.51, 37.75], [-0.5, 5.79, 36.83], [-4.04, 1.48, 36.26], [-2.48, 3.92, 36.25], [-1.15, 1.28, 36.27]], "relaxed_positions_A": [[-4.11, 2.37, 6.91], [-2.05, 3.56, 8.4], [-2.05, 1.19, 10.23], [-4.11, 2.37, 12.08], [-4.11, 0.0, 13.85], [-2.06, 1.19, 16.84], [-4.11, 2.37, 18.35], [-4.11, 0.0, 20.15], [-2.06, 1.19, 22.0], [-4.11, 2.37, 23.77], [-4.11, 0.0, 26.76], [-2.06, 1.19, 28.26], [-4.03, 2.39, 30.0], [-4.84, 1.44, 32.28], [-2.61, -0.78, 34.94], [-6.17, -1.19, 6.91], [-4.11, -0.0, 8.4], [-4.11, 4.75, 10.23], [-6.17, -1.19, 12.08], [-6.17, 3.56, 13.85], [-4.11, 4.75, 16.84], [0.0, 2.37, 18.35], [-6.17, 3.56, 20.15], [-4.11, 4.75, 22.0], [-6.17, -1.19, 23.77], [-6.17, 3.56, 26.76], [-4.11, 4.75, 28.26], [-6.16, -1.21, 30.08], [-2.43, 2.31, 33.78], [-5.14, 3.77, 34.97], [-2.05, 5.94, 6.91], [-6.17, 3.56, 8.4], [-6.16, 1.19, 10.23], [-2.06, 5.94, 12.08], [-2.06, 3.56, 13.85], [-6.17, 1.19, 16.84], [-2.06, 5.94, 18.35], [-2.06, 3.56, 20.15], [-6.17, 1.19, 22.0], [-2.06, 5.94, 23.77], [-2.06, 3.56, 26.76], [0.0, 4.75, 28.26], [-2.13, -1.11, 30.18], [-4.16, -1.33, 31.77], [-6.11, 0.06, 35.02], [-2.58, 2.22, 46.87], [-3.09, -0.66, 46.29], [-4.8, 4.09, 46.29], [-6.01, -0.35, 46.28], [-0.52, 5.78, 45.71], [-4.07, 1.3, 45.01], [-2.62, 3.96, 45.0], [-1.04, 1.37, 45.01], [-4.64, -1.35, 44.18], [-5.16, 3.08, 43.51], [-0.54, 4.02, 43.5], [-2.04, -0.45, 43.5], [-2.58, 2.21, 42.78], [-6.17, -2.24, 42.07], [-4.64, 0.43, 42.07], [-3.1, 4.89, 42.07], [-0.52, 5.77, 41.33], [-1.04, 3.1, 40.6], [-2.58, 0.44, 40.6], [-4.12, 3.11, 40.6], [-4.63, -1.35, 39.9], [-2.04, 4.89, 39.14], [-0.53, 0.41, 39.14], [-5.16, 1.34, 39.13], [-2.58, 2.21, 38.44], [-3.15, -0.48, 37.73], [-4.61, 4.05, 37.74], [-6.15, -0.51, 37.75], [-0.52, 5.77, 36.86], [-4.07, 1.49, 36.28], [-2.48, 3.91, 36.24], [-1.17, 1.27, 36.26]], "largest_force_eV_per_A": 0.014}, "notes_on_the_results": {"warnings": ["The slab of Sb₂TeSe₂ carries a field, by which its levels are put 0.34 eV lower at the interface than in its middle. The values are less sure for that.", "In the slab of Sb₂TeSe₂, the elements' potentials have shifted from the bulk's by amounts that differ by 0.32 eV, and their mean places its edges.", "Alone, the slab of Sb₂TeSe₂ has states deep in its gap, as a face that isn't fully reconstructed does. Its bare levels, the dipole and the work may therefore be far from a real surface's, and so may the line-up where the crystals hardly bond.", "Spin–orbit coupling may close or invert Sb₂TeSe₂'s gap, so its edges may be out by a few tenths of an eV.", "The joined cell has rearranged, moving an atom of Sb in Sb₂TeSe₂ by 2.5 Å, and another search could end elsewhere.", "The crystals have begun to react or mix, and the values include that. These atoms have lost at least half of their shortest bonds to their own crystal, and are bonded to the other: 1 Sb of Sb₂TeSe₂ (from Se to W).", "The comparison with measurements ranked the pairs of endings by their works of separation less the learned potential's costs of cutting their faces, and wasn't repeated with this ranking.", "The comparison with measurements had no search of the whole zone, and took every spin–orbit shift from r²SCAN, so it doesn't test how the edges of Sb₂TeSe₂ are found here."], "why_null": "Values of bare_ionisation_energy_eV and bare_electron_affinity_eV that aren't known to be sound are left out."}, "run_times": ["structure search with the learned potential PET-MAD and D3 (77 atoms): 151 s on 16 vCPUs (AMD EPYC).", "r²SCAN+rVV10 potentials and edges of a bulk crystal in our DFT code (5 atoms): 6 s on 16 vCPUs (AMD EPYC).", "HSE06 band edges of a bulk crystal in our DFT code (5 atoms): 21 s on 16 vCPUs (Intel Xeon).", "r²SCAN+rVV10 relaxation of a slab in our DFT code, 5 runs (32 to 77 atoms): 127 to 425 s each on 16 vCPUs (Intel Xeon).", "r²SCAN+rVV10 single point of a slab in our DFT code, 5 runs (32 to 77 atoms): 45 to 307 s each on 16 vCPUs (Intel Xeon).", "r²SCAN+rVV10 single points of two or three slabs that differ in their far faces, for the ranking, in our DFT code (32 to 40 atoms): 593 s on 16 vCPUs (Intel Xeon).", "HSE06 band edges of Sb₂TeSe₂, at listed points and over the zone, in our DFT code (5 atoms): 22 s on 16 vCPUs (Intel Xeon).", "HSE06 band edges of Sb₂TeSe₂ over the zone, without and with spin–orbit coupling, each started from r²SCAN, in our DFT code (5 atoms): 251 s on 16 vCPUs (Intel Xeon)."]}